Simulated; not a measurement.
{"formula": "Sr3Sn2N2", "space_group": "P2_1/m", "property": "orbital make-up of the electronic states", "method": {"name": "r²SCAN+rVV10, with Löwdin's projections of the states", "program": "our DFT code", "known_error": "In our tests on 61 crystals, our DFT code and VASP agreed within 0.05 eV on a centre and 1 point on a share nine times in ten, but another choice of orbitals often changes a share by 10 to 60% of itself, and typically moves a centre by 0.1 eV, or by 0.3 for an early metal's d and 0.7 for a metal's p."}, "notes": ["Our DFT code projects the states on free atoms' orbitals, made orthogonal by Löwdin's method, and our own script averages over energy, so counts and shares are approximate.", "A shell's centre is the mean energy of the middle 80% of its filled states, over all its element's atoms, and its marks are the means around their 10% and 90% points. Its count includes its share of the bonds, so a formally empty shell has one too.", "What a shell has below the lowest energy that is counted, as in the 2s bands of N, O and F, is left out, so its count can be short.", "Energies are from the Fermi level, and states are counted down to −12 eV, or −17 for Sn 5s. A shell may have gaps between its marks, so its centre is a mean and needn't be a level. Weight in a distant band can pull a mark far out, and the centre too.", "Densities of states are of both spins, and are converged to about 5%, except beside narrow peaks and in dips. Those at the Fermi level are averaged over about 0.1 eV, so beside a steep edge they take in its tail.", "The rest of the states lies in shells that aren't named, such as most elements' outer s, or in no orbital, as between the atoms. Most metals' empty p shells aren't projected on, so their neighbours' counts and shares take in part of that weight.", "The empty d shell of Sr is projected on for the shares, and not for the counts.", "The d shell of Sr is wide enough to take in part of the neighbours' states, so its weight at the Fermi level can be too high.", "These states are calculated without spin–orbit coupling, which would split Sn 5p."], "values": {"filled_shells": {"Sn 5s": {"electrons_per_atom": 1.5, "centre_eV": -6.87, "lower_mark_eV": -10.7, "upper_mark_eV": -3.4}, "Sn 5p": {"electrons_per_atom": 2.7, "centre_eV": -2.16, "lower_mark_eV": -4.8, "upper_mark_eV": -0.6}, "N 2p": {"electrons_per_atom": 4.6, "centre_eV": -2.09, "lower_mark_eV": -3.8, "upper_mark_eV": -1.1}}, "states_at_the_fermi_level_per_eV_per_atom": 0.19, "mean_states_per_eV_per_atom_in_ranges_from_the_fermi_level": {"−1.5 to 0 eV": 0.49, "−0.3 to 0 eV": 0.2, "0 to 0.3 eV": 0.16, "0 to 1.5 eV": 0.21}, "shares_at_the_fermi_level_percent": {"Sn 5p": 56, "Sr 4d": 26, "N 2p": 13, "Sn 5s": 2, "the rest": 3}, "states_at_the_fermi_level_per_eV_per_atom_of_its_element": {"Sr 4d": 0.12, "Sn 5s": 0.014, "Sn 5p": 0.38, "N 2p": 0.087}}, "structure": {"cell": {"a": 9.384, "b": 3.971, "c": 9.975, "beta": 111.52}, "sites": [["Sr", "2e", 0.0116, 0.25, 0.1642], ["Sr", "2e", 0.6381, 0.25, 0.8583], ["Sr", "2e", 0.8326, 0.25, 0.4472], ["Sn", "2e", 0.2732, 0.25, 0.8487], ["Sn", "2e", 0.3966, 0.25, 0.4347], ["N", "2e", 0.0669, 0.25, 0.6696], ["N", "2e", 0.1797, 0.25, 0.0124]], "relaxed_in": "r²SCAN+rVV10", "starting_structure": "a guess, made by putting other elements into another crystal's structure, and relaxing or resizing it with learned potentials"}, "ground_state": {"method": "r²SCAN+rVV10", "program": "our DFT code", "energy_above_hull_meV_per_atom": 30, "magnetic_order": "none"}, "notes_on_the_results": {"notes": ["Within 1.5 eV of the Fermi level the density of states, per eV and atom and averaged over about 0.1 eV, is highest (1.09) at −1.35 eV. It stays above half of that from −2.23 to −0.93 eV, which reaches beyond those 1.5 eV. Within 1.5 eV of the Fermi level it is lowest (0.15) at +0.20 eV."]}, "run_times": {"this_property": ["Our DFT code, r²SCAN+rVV10 single point with density of states, 2 runs (14 atoms, 144 k-points, 952-point k-mesh for the density of states): 77 to 94 s each on 16 vCPUs (Intel Xeon).", "Of these, the runs added for the analysis of the shells (methods run: r²SCAN+rVV10) used 25 vCPU-minutes.", "Of these, the runs added for the analysis of the Fermi level (methods run: r²SCAN+rVV10) used 21 vCPU-minutes.", "A calculation may also rest on runs that weren't added for it."]}}